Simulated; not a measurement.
{"reaction": "MoOCl3 + Si2H6 → MoH(O)Cl2 + SiH3SiH2Cl", "what": "Exchange of ligands in the gas: Cl on Mo changes places with H on the Si of Si2H6.", "about": "One reaction of two uncharged molecules in the gas. The first is a precursor for atomic layer or chemical vapour deposition, a fragment of one or the product of its earlier exchanges, and the other a co-reactant, etchant, by-product or radical that it may meet. Such reactions run where doses overlap, and are only analogues of those on a surface. The reaction was listed by rule, so the same pair may react faster in another way, and its molecules may never have been made. Each is taken as a monomer, though some, such as BH3 and many of Al's, dimerise. Formulas show which atoms are joined, and no multiple bonds.", "method": {"program": "PySCF 2.15.1, in Gaussian basis sets with density fitting. Elements beyond Kr have scalar-relativistic core potentials, and lighter ones no relativity.", "search": "The learned potential OrbMol-v2 searched each molecule's shapes, conformers and spins. It sought the path from random guesses with the bonds half made, and by drawing the free molecules together, and followed each saddle down on both sides. Isomers of one complex are taken to interconvert freely.", "structures": "The lowest few forms of each molecule and the lowest path's saddles were relaxed in ωB97X-D3(BJ), in def2-TZVP with def2-SVP on C and H. So were that path's intermediates, and the reactants' complex and the deepest one where the potential binds them by over 34 kJ/mol, in one whole spin. That functional also gave the harmonic vibrations (by finite differences), the dipoles, the Mayer bond orders and the Hirshfeld charges, whose free atoms are spherical, spin-restricted Hartree–Fock ones.", "energies": "Single points on those structures in def2-TZVPD, with no counterpoise correction. ωB97M-V is the main method, and each molecule has the spin that is lowest in it. Open shells are unrestricted, and so is a singlet saddle, pair's complex or molecule with a partly filled d shell, where ωB97X-D3(BJ) finds that lower. Those states were tested for stability only in that functional, from which the others start. The d⁰ molecules of Cr, Ru and Os were tested too, unless a doubt says otherwise, but are taken as open shells only where all four functionals prefer that by 8 kJ/mol or more, since exact exchange favours it. Other singlet molecules are restricted and untested. r²SCAN has no exact exchange, and usually puts barriers too low. Spin–orbit coupling is left out, but for the levels of free O, OH and halogen atoms, which are from separate first-order PBE0 runs in our DFT code.", "CCSD(T)": "On restricted Hartree–Fock orbitals with a frozen core, in def2-TZVPP, plus MP2's change on going to def2-QZVPP. It isn't extrapolated to a complete basis. Transition metals' outer s and p shells, and the d shells of Ga to Br and In to I, are correlated in these valence bases with no counterpoise correction, which overbinds their saddles and complexes (by up to 26 kJ/mol, or 39%, in a few tests in MP2).", "thermal_terms": "Ideal gases at 1 bar, of rigid rotors with unscaled harmonic vibrations, each in one conformer. The entropy of modes under about 100 cm⁻¹ is damped by Grimme's formula. All the methods share these terms.", "rates": "Transition-state theory from the free reactants over each saddle, with Eckart's tunnelling. That is in series with their meeting, as hard spheres 5 Å across, and with the products' parting, by detailed balance with such a meeting (or for a single product, with its falling apart at kT/h). They're forward rates, in the limit of high pressure, with any complex in a steady state. An error of 10 kJ/mol changes one eightfold at 300 °C. The shared entropies' error can be tenfold too, and isn't in the spread."}, "known_errors": ["Against measurements on small molecules, ωB97M-V missed three of our five marks. Its reaction enthalpies are off by 7 kJ/mol on average (8%) in 27 cases with no transition metal, which passed, and by 20 (24%) in 14 with one, which missed. Its 16 rates of abstraction are off threefold on average, which passed. Its 12 other rates are off twentyfold, and their changes between like cases by 106%, which missed. The worst are its only two of transition metals: Ti(NMe2)4 with NH3 is ten million times too slow, for no known reason, and Fe(CO)4 with H2, which changes spin, 20,000 times too fast. Its 20 activation energies are off by 7 kJ/mol (42%), which missed. In that order CCSD(T), which lacks that Ti case, is off by 6%, 16%, elevenfold, eightfold and 21%. Four more cases have no calculated rate. Nearly all the rates are of silanes and germanes, and none is of Mo, W, Ru, Rh or Ir, nor of an exchange between centres, a silylation, an addition to an oxo or a transfer of O.", "In 47 random cases with a rate, most of them small, a separate search from other random starts gave one over ten times higher in 1 (2%), by 300,000 times, and over ten times lower in 2.", "DFT refines only the potential's lowest saddle for a stage, unless that fails. "], "molecules": {"MoOCl3": {"spin": "doublet", "reacting_bonds": ["Mo–Cl 2.24 Å, order 1.09"], "charges_e": ["Mo +0.76"], "dipole_D": 0.93, "symmetry_number": 1}, "Si2H6": {"spin": "singlet", "reacting_bonds": ["Si–H 1.49 Å, order 0.95"], "charges_e": ["Si +0.20"], "dipole_D": 0.0, "symmetry_number": 6}, "MoH(O)Cl2": {"spin": "doublet", "reacting_bonds": ["Mo–H 1.66 Å, order 0.95"], "charges_e": ["Mo +0.72"], "dipole_D": 0.4, "symmetry_number": 1}, "SiH3SiH2Cl": {"spin": "singlet", "reacting_bonds": ["Si–Cl 2.06 Å, order 1.11"], "charges_e": ["Si +0.25"], "dipole_D": 1.44, "symmetry_number": 1}}, "reaction_enthalpy_at_298_K_kJ_mol": {"ωB97M-V": -4.9, "PW6B95-D3(BJ)": 5.9, "PBE0-D3(BJ)": 4.6, "r²SCAN-D4": 12.7, "CCSD(T)": 0.6, "range": "17.6 kJ/mol, of values near zero", "signs": "differ"}, "of_which_zero_point_kJ_mol": 1.0, "reaction_entropy_at_298_K_J_mol_K": 14.3, "ωB97M-V_reaction_free_energy_at_1_bar_kJ_mol": {"100 °C": -10.5, "200 °C": -12.2, "300 °C": -14.0, "400 °C": -15.8}, "paths": [{"whole_spin": "doublet", "tries": 192, "path": "The lowest found. A lower one may exist.", "stages": [{"saddle_between": "the reactants' complex and the products' complex, by descents in DFT", "imaginary_mode_cm-1": "230i", "enthalpy_over_the_free_reactants_at_298_K_kJ_mol": {"ωB97M-V": 51.0, "PW6B95-D3(BJ)": 49.6, "PBE0-D3(BJ)": 43.5, "r²SCAN-D4": 53.0, "CCSD(T)": 52.8, "range": "9.5 kJ/mol, 19% of their mean size", "signs": "agree"}, "of_which_zero_point_kJ_mol": 5.2, "entropy_at_298_K_J_mol_K": -173.6, "parting": ["Mo–Cl 2.43 Å, order 0.60", "Si–H 1.79 Å, order 0.35"], "forming": ["Mo–H 1.75 Å, order 0.58", "Si–Cl 2.36 Å, order 0.60"], "other_bonds_between_the_two": ["Mo–Si 3.10 Å, order 0.25"], "charge_on_the_first_reactants_atoms_e": -0.07, "spin_on_them": 0.99, "structure_Å": "Mo 0.00 0.00 0.00; Cl -1.21 -0.53 -1.87; Cl -1.20 -1.77 1.14; Cl 1.91 0.41 -1.16; O -0.48 1.41 0.67; Si -0.13 -3.48 3.70; H 0.72 -3.72 4.90; H -0.03 -4.65 2.79; H -1.54 -3.28 4.11; Si 0.67 -1.60 2.57; H 1.16 -0.75 1.08; H 0.38 -0.33 3.27; H 2.14 -1.81 2.45"}]}], "rates": {"°C": [100, 200, 300, 400], "log10_rate_constant_cm3_per_molecule_and_s": {"ωB97M-V": [-22.7, -21.0, -19.9, -19.1], "PW6B95-D3(BJ)": [-22.5, -20.9, -19.8, -19.0], "PBE0-D3(BJ)": [-21.6, -20.2, -19.2, -18.5], "r²SCAN-D4": [-22.9, -21.2, -20.1, -19.3], "CCSD(T)": [-22.9, -21.2, -20.1, -19.3], "range": [1.3, 1.0, 0.9, 0.8]}, "ωB97M-V_log10_chance_per_collision": [-13.2, -11.6, -10.5, -9.8], "ωB97M-V_limited_at_300_°C_by": "a saddle", "ωB97M-V_tunnelling_factor_at_the_highest_saddle": [1.0, 1.0, 1.0, 1.0]}, "run_times": ["search over shapes, conformers and spins, with the learned potential OrbMol-v2, 4 runs (5 to 8 atoms): 12 to 16 s each on 4 vCPUs (AMD EPYC, Intel Xeon).", "ωB97X-D3(BJ) relaxations and vibrations, and single points in four functionals, in PySCF, 2 runs (5 atoms): 481 to 859 s each on 16 vCPUs (AMD EPYC).", "ωB97X-D3(BJ) relaxations and vibrations, and single points in four functionals, in PySCF, 2 runs (8 atoms): 60 to 114 s each on 4 vCPUs (AMD EPYC, Intel Xeon).", "search for a reaction's path, with the learned potential OrbMol-v2, 2 runs (13 atoms): 261 to 518 s each on 16 vCPUs (AMD EPYC).", "ωB97X-D3(BJ) saddle search and vibrations, and single points in four functionals, in PySCF (13 atoms): 4,749 s on 8 vCPUs (AMD EPYC).", "CCSD(T) in a triple-zeta basis, and MP2 in that and a quadruple-zeta one, in PySCF (13 atoms): 11,321 s on 32 vCPUs (AMD EPYC).", "CCSD(T) in a triple-zeta basis, and MP2 in that and a quadruple-zeta one, in PySCF (5 atoms): 1,049 s on 16 vCPUs (AMD EPYC).", "CCSD(T) in a triple-zeta basis, and MP2 in that and a quadruple-zeta one, in PySCF, 2 runs (8 atoms): 59 to 179 s each on 4 vCPUs (AMD EPYC).", "CCSD(T) in a triple-zeta basis, and MP2 in that and a quadruple-zeta one, in PySCF (5 atoms): 585 s on 8 vCPUs (AMD EPYC)."]}